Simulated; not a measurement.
{"series": "The clean faces of NbAl3 in I4/mmm (139)", "what_changes": "the face and its ending", "about": "These values are gathered from the members' own records, and the series may have further members that aren't given here. A pair of members is compared in the methods that have both. The methods disagree on it if two put it in opposite orders, each by more than any stated margin, and it's otherwise too close to tell if one is within that margin. Signs are counted likewise. A percentage is null where the mean size is within the margin. Agreement between methods doesn't show that they're right.", "quantities": [{"quantity": "the surface energy, in J/m²", "methods_and_checks": ["Plane-wave PAW DFT, with no Hubbard U or spin–orbit coupling. rev-vdW-DF2 made the structures, and the other functionals are single points on those. Each energy had a search for lower electronic states, and is extrapolated to no smearing. optB88-vdW is close kin to rev-vdW-DF2, so their agreement shows little, and RPBE has no dispersion, which leaves layered and molecular crystals strained or unbound. Each slab is at least 12 Å thick, with the same ending on both sides and its middle held, and was shaken and relaxed in the face's smallest cell, so no larger reconstruction was searched. optB88-vdW and RPBE have spin on a slab only where rev-vdW-DF2 found a moment. Only up to nine faces with the smallest cells were tried, and none whose two sides can't be alike. Surface energies are at the middle of the range of chemical potentials, whose limits are where the film lies beside its neighbours among the solids that were calculated, by each functional's static energies. The indices are those of a cell with sides of 3.842, 3.842 and 8.623 Å. These surface energies and work functions haven't been checked against measurements."], "members": [{"member": "(110), ending 2, whose outer planes as cut, with their depths in Å, are Al2 0.0; AlNb 1.4; Al2 2.7; AlNb 4.1", "rev-vdW-DF2": 1.51, "r²SCAN+rVV10": 1.68, "optB88-vdW": 1.38, "RPBE": 1.27}, {"member": "(103), ending 4, whose outer planes as cut, with their depths in Å, are Al 0.0; Al 0.6; Al 1.2; Nb 1.7", "rev-vdW-DF2": 1.83, "r²SCAN+rVV10": 2.06, "optB88-vdW": 1.7, "RPBE": 1.62}, {"member": "(112), whose outer planes as cut, with their depths in Å, are Al3Nb 0.0; Al3Nb 2.3; Al3Nb 4.6; Al3Nb 6.9", "rev-vdW-DF2": 1.85, "r²SCAN+rVV10": 2.03, "optB88-vdW": 1.73, "RPBE": 1.54}, {"member": "(211), ending 4, whose outer planes as cut, with their depths in Å, are Al 0.0; Al 0.4; Al 0.8; Nb 1.3", "rev-vdW-DF2": 1.88, "r²SCAN+rVV10": 2.1, "optB88-vdW": 1.75, "RPBE": 1.65}, {"member": "(001), ending 2, whose outer planes as cut, with their depths in Å, are Al2 0.0; AlNb 2.2; Al2 4.3; AlNb 6.5", "rev-vdW-DF2": 1.93, "r²SCAN+rVV10": 2.18, "optB88-vdW": 1.81, "RPBE": 1.73}, {"member": "(101), ending 4, whose outer planes as cut, with their depths in Å, are Al 0.0; Al 0.9; Al 1.8; Nb 2.6", "rev-vdW-DF2": 1.93, "r²SCAN+rVV10": 2.21, "optB88-vdW": 1.8, "RPBE": 1.72}, {"member": "(213), ending 1, whose outer planes as cut, with their depths in Å, are Al 0.0; Al 0.4; Nb 0.7; Al 1.1", "rev-vdW-DF2": 1.97, "r²SCAN+rVV10": 2.17, "optB88-vdW": 1.84, "RPBE": 1.69}, {"member": "(101), ending 1, whose outer planes as cut, with their depths in Å, are Al 0.0; Al 0.9; Nb 1.8; Al 2.6", "rev-vdW-DF2": 2.0, "r²SCAN+rVV10": 2.21, "optB88-vdW": 1.87, "RPBE": 1.77}, {"member": "(213), ending 4, whose outer planes as cut, with their depths in Å, are Al 0.0; Al 0.4; Al 0.7; Nb 1.1", "rev-vdW-DF2": 2.0, "r²SCAN+rVV10": 2.22, "optB88-vdW": 1.87, "RPBE": 1.74}, {"member": "(103), ending 1, whose outer planes as cut, with their depths in Å, are Al 0.0; Al 0.6; Nb 1.2; Al 1.7", "rev-vdW-DF2": 2.13, "r²SCAN+rVV10": 2.39, "optB88-vdW": 1.99, "RPBE": 1.88}, {"member": "(100), whose outer planes as cut, with their depths in Å, are Al3Nb 0.0; Al3Nb 1.9; Al3Nb 3.8; Al3Nb 5.8", "rev-vdW-DF2": 2.15, "r²SCAN+rVV10": 2.36, "optB88-vdW": 2.03, "RPBE": 1.86}, {"member": "(213), ending 2, whose outer planes as cut, with their depths in Å, are Al 0.0; Nb 0.4; Al 0.7; Al 1.1", "rev-vdW-DF2": 2.2, "r²SCAN+rVV10": 2.41, "optB88-vdW": 2.06, "RPBE": 1.9}, {"member": "(211), ending 1, whose outer planes as cut, with their depths in Å, are Al 0.0; Al 0.4; Nb 0.8; Al 1.3", "rev-vdW-DF2": 2.27, "r²SCAN+rVV10": 2.53, "optB88-vdW": 2.13, "RPBE": 2.02}, {"member": "(211), ending 2, whose outer planes as cut, with their depths in Å, are Al 0.0; Nb 0.4; Al 0.8; Al 1.3", "rev-vdW-DF2": 2.29, "r²SCAN+rVV10": 2.5, "optB88-vdW": 2.15, "RPBE": 1.98}, {"member": "(102), whose outer planes as cut, with their depths in Å, are Al3Nb 0.0; Al3Nb 1.4; Al3Nb 2.9; Al3Nb 4.3", "rev-vdW-DF2": 2.37, "r²SCAN+rVV10": 2.58, "optB88-vdW": 2.23, "RPBE": 2.08}, {"member": "(001), ending 1, whose outer planes as cut, with their depths in Å, are AlNb 0.0; Al2 2.2; AlNb 4.3; Al2 6.5", "rev-vdW-DF2": 2.48, "r²SCAN+rVV10": 2.74, "optB88-vdW": 2.33, "RPBE": 2.13}, {"member": "(101), ending 2, whose outer planes as cut, with their depths in Å, are Al 0.0; Nb 0.9; Al 1.8; Al 2.6", "rev-vdW-DF2": 2.52, "r²SCAN+rVV10": 2.75, "optB88-vdW": 2.38, "RPBE": 2.23}, {"member": "(213), ending 3, whose outer planes as cut, with their depths in Å, are Nb 0.0; Al 0.4; Al 0.7; Al 1.1", "rev-vdW-DF2": 2.59, "r²SCAN+rVV10": 2.8, "optB88-vdW": 2.45, "RPBE": 2.24}, {"member": "(211), ending 3, whose outer planes as cut, with their depths in Å, are Nb 0.0; Al 0.4; Al 0.8; Al 1.3", "rev-vdW-DF2": 2.66, "r²SCAN+rVV10": 2.88, "optB88-vdW": 2.52, "RPBE": 2.32}, {"member": "(110), ending 1, whose outer planes as cut, with their depths in Å, are AlNb 0.0; Al2 1.4; AlNb 2.7; Al2 4.1", "rev-vdW-DF2": 2.71, "r²SCAN+rVV10": 2.95, "optB88-vdW": 2.56, "RPBE": 2.37}, {"member": "(103), ending 2, whose outer planes as cut, with their depths in Å, are Al 0.0; Nb 0.6; Al 1.2; Al 1.7", "rev-vdW-DF2": 2.71, "r²SCAN+rVV10": 2.94, "optB88-vdW": 2.56, "RPBE": 2.4}, {"member": "(103), ending 3, whose outer planes as cut, with their depths in Å, are Nb 0.0; Al 0.6; Al 1.2; Al 1.7", "rev-vdW-DF2": 2.96, "r²SCAN+rVV10": 3.16, "optB88-vdW": 2.8, "RPBE": 2.6}, {"member": "(101), ending 3, whose outer planes as cut, with their depths in Å, are Nb 0.0; Al 0.9; Al 1.8; Al 2.6", "rev-vdW-DF2": 3.38, "r²SCAN+rVV10": 3.53, "optB88-vdW": 3.23, "RPBE": 2.97}], "agreement": {"margin": 0.03, "all methods": {"on_each_member's_sign": {"agree": 23, "disagree": 0}, "on_each_pair's_order": {"agree": 233, "disagree": 2, "too_close_to_tell": 18}}, "r²SCAN+rVV10 against rev-vdW-DF2": {"on_each_member's_sign": {"agree": 23, "disagree": 0}, "on_each_pair's_order": {"agree": 237, "disagree": 1, "too_close_to_tell": 15}, "mean_difference": 0.22, "mean_absolute_difference_as_percent_of_the_mean_size": 9.7, "mean_absolute_difference_in_changes_between_members_as_percent_of_their_mean_size": 7.0}, "optB88-vdW against rev-vdW-DF2": {"on_each_member's_sign": {"agree": 23, "disagree": 0}, "on_each_pair's_order": {"agree": 242, "disagree": 0, "too_close_to_tell": 11}, "mean_difference": -0.137, "mean_absolute_difference_as_percent_of_the_mean_size": 6.0, "mean_absolute_difference_in_changes_between_members_as_percent_of_their_mean_size": 2.5}, "RPBE against rev-vdW-DF2": {"on_each_member's_sign": {"agree": 23, "disagree": 0}, "on_each_pair's_order": {"agree": 237, "disagree": 1, "too_close_to_tell": 15}, "mean_difference": -0.287, "mean_absolute_difference_as_percent_of_the_mean_size": 12.6, "mean_absolute_difference_in_changes_between_members_as_percent_of_their_mean_size": 13.2}}}]}